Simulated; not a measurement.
{"reaction": "NH3 + cyclo[OSiH2OSiH2] → NH2SiH2OSiH2OH", "site": "cyclo[OSiH2OSiH2] stands for a siloxane ring of two Si. The surface is silica.", "what": "Exchange, which opens the ring. It breaks H–N and Si–O, and makes H–O and Si–N.", "about": "In area-selective deposition, unwanted growth often starts at a few sites or flaws of the surface that should stay bare. This is one first reaction at such a site, of a precursor, a fragment of one, an inhibitor, a co-reactant or a by-product. The second reactant is a small molecule that stands for one site of a surface, and its other groups only cap the bonds that would go on into the solid. It's free in the gas, so it lacks the solid's stiffness, crowding and neighbouring sites, and a cap that bends round and binds can set a value or a trend. Each molecule is taken as a monomer, though some dimerise, as many of Al's do. The entropies and rates are those of two free molecules, so they don't give a chance of sticking to a surface. The reaction was listed by rule, so the same pair may react faster in another way, and its molecules may never have been made. A complex may be held by a cap, and needn't be the lowest. Formulas show which atoms were joined at the start, and no multiple bonds.", "method": {"program": "PySCF 2.15.1, in Gaussian basis sets with density fitting. Elements beyond Kr have scalar-relativistic core potentials, and lighter ones no relativity.", "search": "The learned potential OrbMol-v2 searched each molecule's shapes, conformers and spins. It sought the path from random guesses with the bonds half made, and by drawing the free molecules together, and followed each saddle down on both sides. Isomers of one complex are taken to interconvert freely.", "structures": "The lowest few forms of each molecule and the lowest path's saddles were relaxed in ωB97X-D3(BJ), in def2-TZVP with def2-SVP on C and H. So were that path's intermediates, and the reactants' complex and the deepest one where the potential binds them by over 34 kJ/mol, in one whole spin. That functional also gave the harmonic vibrations (by finite differences), the dipoles, the Mayer bond orders and the Hirshfeld charges, whose free atoms are spherical, spin-restricted Hartree–Fock ones.", "energies": "Single points on those structures in def2-TZVPD, with no counterpoise correction. ωB97M-V is the main method, and each molecule has the spin that is lowest in it. Open shells are unrestricted, and so is a singlet saddle, pair's complex or molecule with a partly filled d shell, where ωB97X-D3(BJ) finds that lower. Those states were tested for stability only in that functional, from which the others start. The d⁰ molecules of Cr, Ru and Os were tested too, unless a doubt says otherwise, but are taken as open shells only where all four functionals prefer that by 8 kJ/mol or more, since exact exchange favours it. Other singlet molecules are restricted and untested. r²SCAN has no exact exchange, and usually puts barriers too low. Spin–orbit coupling is left out, but for the levels of free O, OH and halogen atoms, which are from separate first-order PBE0 runs in our DFT code.", "CCSD(T)": "On restricted Hartree–Fock orbitals with a frozen core, in def2-TZVPP, plus MP2's change on going to def2-QZVPP. It isn't extrapolated to a complete basis. Transition metals' outer s and p shells, and the d shells of Ga to Br and In to I, are correlated in these valence bases with no counterpoise correction, which overbinds their saddles and complexes (by up to 26 kJ/mol, or 39%, in a few tests in MP2).", "thermal_terms": "Ideal gases at 1 bar, of rigid rotors with unscaled harmonic vibrations, each in one conformer. The entropy of modes under about 100 cm⁻¹ is damped by Grimme's formula. All the methods share these terms.", "rates": "Transition-state theory from the free reactants over each saddle, with Eckart's tunnelling. That is in series with their meeting, as hard spheres 5 Å across, and with the products' parting, by detailed balance with such a meeting (or for a single product, with its falling apart at kT/h). They're forward rates, in the limit of high pressure, with any complex in a steady state. An error of 10 kJ/mol changes one eightfold at 300 °C. The shared entropies' error can be tenfold too, and isn't in the spread."}, "known_errors": ["Against measurements on small molecules, ωB97M-V missed three of our five marks. Its reaction enthalpies are off by 7 kJ/mol on average (8%) in 27 cases with no transition metal, which passed, and by 20 (24%) in 14 with one, which missed. Its 16 rates of abstraction are off threefold on average, which passed. Its 12 other rates are off twentyfold, and their changes between like cases by 106%, which missed. The worst are its only two of transition metals: Ti(NMe2)4 with NH3 is ten million times too slow, for no known reason, and Fe(CO)4 with H2, which changes spin, 20,000 times too fast. Its 20 activation energies are off by 7 kJ/mol (42%), which missed. In that order CCSD(T), which lacks that Ti case, is off by 6%, 16%, elevenfold, eightfold and 21%. Four more cases have no calculated rate. Nearly all the rates are of silanes and germanes, and none is of Mo, W, Ru, Rh or Ir, nor of an exchange between centres, a silylation, an addition to an oxo or a transfer of O.", "In 47 random cases with a rate, most of them small, a separate search from other random starts gave one over ten times higher in 1 (2%), by 300,000 times, and over ten times lower in 2.", "DFT refines only the potential's lowest saddle for a stage, unless that fails. ", "No site's model was checked against a measurement on a surface. So a small difference between two sites may be chance."], "molecules": {"NH3": {"spin": "singlet", "reacting_bonds": ["H–N 1.01 Å, order 1.00"], "dipole_D": 1.7, "symmetry_number": 3}, "cyclo[OSiH2OSiH2]": {"spin": "singlet", "reacting_bonds": ["Si–O 1.68 Å, order 1.06"], "charges_e": ["Si +0.50"], "dipole_D": 0.0, "symmetry_number": 4}, "NH2SiH2OSiH2OH": {"spin": "singlet", "reacting_bonds": ["H–O 0.97 Å, order 0.92", "Si–N 1.74 Å, order 1.10"], "charges_e": ["Si +0.46"], "dipole_D": 2.98, "symmetry_number": 1}}, "the_parted_bond_in_the_product": "H–N 2.21 Å, order 0.05", "reaction_enthalpy_at_298_K_kJ_mol": {"ωB97M-V": -83.0, "PW6B95-D3(BJ)": -76.1, "PBE0-D3(BJ)": -85.7, "r²SCAN-D4": -84.3, "CCSD(T)": -83.2, "range": "9.6 kJ/mol, 12% of their mean size", "signs": "agree"}, "of_which_zero_point_kJ_mol": 6.2, "reaction_entropy_at_298_K_J_mol_K": -107.3, "ωB97M-V_reaction_free_energy_at_1_bar_kJ_mol": {"100 °C": -42.3, "200 °C": -30.8, "300 °C": -19.5, "400 °C": -8.3}, "paths": [{"whole_spin": "singlet", "tries": 192, "path": "The lowest found. A lower one may exist.", "stages": [{"saddle_between": "the reactants' complex and the product, by descents in DFT", "imaginary_mode_cm-1": "269i", "enthalpy_over_the_free_reactants_at_298_K_kJ_mol": {"ωB97M-V": 38.1, "PW6B95-D3(BJ)": 39.4, "PBE0-D3(BJ)": 30.0, "r²SCAN-D4": 29.5, "CCSD(T)": 41.7, "range": "12.2 kJ/mol, 34% of their mean size", "signs": "agree"}, "of_which_zero_point_kJ_mol": 8.7, "entropy_at_298_K_J_mol_K": -138.0, "parting": ["H–N 1.07 Å, order 0.83", "Si–O 2.31 Å, order 0.34"], "forming": ["H–O 1.62 Å, order 0.17", "Si–N 1.89 Å, order 0.76"], "charge_on_the_first_reactants_atoms_e": 0.35, "structure_Å": "N 0.00 0.00 0.00; H 0.50 -0.12 -0.93; H -0.84 -0.56 0.08; H -0.23 0.97 0.19; O 2.84 0.20 0.90; Si 3.29 0.08 -0.74; H 4.57 -0.65 -0.83; H 3.50 1.47 -1.24; O 1.99 -0.68 -1.26; Si 1.46 -0.67 0.99; H 1.41 -2.14 0.85; H 0.94 -0.36 2.35"}], "lowest_complexes_found": [{"what": "the reactants' complex", "enthalpy_over_the_free_reactants_at_298_K_kJ_mol": {"ωB97M-V": -40.2, "PW6B95-D3(BJ)": -40.1, "PBE0-D3(BJ)": -44.3, "r²SCAN-D4": -43.9, "range": "4.2 kJ/mol, 10% of their mean size", "signs": "agree"}, "entropy_at_298_K_J_mol_K": -129.5, "parting": ["H–N 1.02 Å, order 0.98", "Si–O 1.70 Å, order 0.99"], "forming": ["H–O 2.66 Å, order 0.00", "Si–N 2.16 Å, order 0.43"], "charge_on_the_first_reactants_atoms_e": 0.29}]}], "rates": {"°C": [100, 200, 300, 400], "log10_rate_constant_cm3_per_molecule_and_s": {"ωB97M-V": [-18.9, -17.6, -16.8, -16.1], "PW6B95-D3(BJ)": [-19.1, -17.8, -16.9, -16.2], "PBE0-D3(BJ)": [-17.8, -16.7, -16.0, -15.5], "r²SCAN-D4": [-17.7, -16.7, -16.0, -15.5], "CCSD(T)": [-19.4, -18.0, -17.1, -16.4], "range": [1.7, 1.3, 1.1, 0.9]}, "ωB97M-V_log10_chance_per_collision": [-9.7, -8.5, -7.6, -7.0], "ωB97M-V_limited_at_300_°C_by": "a saddle", "ωB97M-V_tunnelling_factor_at_the_highest_saddle": [1.0, 1.0, 1.0, 1.0]}, "run_times": ["search over shapes, conformers and spins, with the learned potential OrbMol-v2, 3 runs (4 to 12 atoms): 12 to 55 s each on 4 vCPUs (AMD EPYC).", "ωB97X-D3(BJ) relaxations and vibrations, and single points in four functionals, in PySCF (4 atoms): 16 s on 4 vCPUs (AMD EPYC).", "ωB97X-D3(BJ) relaxations and vibrations, and single points in four functionals, in PySCF, 2 runs (8 to 12 atoms): 87 to 366 s each on 8 vCPUs (AMD EPYC, Intel Xeon).", "search for a reaction's path, with the learned potential OrbMol-v2, 2 runs (12 atoms): 230 to 395 s each on 16 vCPUs (AMD EPYC).", "ωB97X-D3(BJ) saddle search and vibrations, and single points in four functionals, in PySCF (12 atoms): 695 s on 8 vCPUs (AMD EPYC).", "ωB97X-D3(BJ) relaxation of a complex, its vibrations, and single points in four functionals, in PySCF (12 atoms): 294 s on 8 vCPUs (AMD EPYC).", "CCSD(T) in a triple-zeta basis, and MP2 in that and a quadruple-zeta one, in PySCF, 3 runs (8 to 12 atoms): 163 to 683 s each on 8 vCPUs (AMD EPYC, Intel Xeon).", "CCSD(T) in a triple-zeta basis, and MP2 in that and a quadruple-zeta one, in PySCF (4 atoms): 8 s on 4 vCPUs (AMD EPYC)."]}